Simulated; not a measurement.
{"material": "F-43m CuCl(100) on P-42₁m BaSe₃(001)", "family": "junctions of semiconductors and insulators", "design": {"substrate": "BaSe3", "film": "CuCl", "fit": 1}, "method": "One abrupt interface between two stoichiometric slabs in vacuum, at 0 K, with the film strained to the substrate. Indices are on the axes of each space group's standard setting. Each crystal was relaxed beforehand in r²SCAN+rVV10 in VASP. The learned potential PET-MAD ranked its faces and endings, and with D3 chose the arrangement, and but for magnetic metals and some other magnets set the film's thinning and inner displacements and each slab's far face, which DFT holds as they are. r²SCAN+rVV10 in our DFT code (PAW, 480 eV, dipole correction) relaxed up to 6 Å on each side of the interface, and the same atoms of each slab alone, for up to three pairs of endings. The values are those of the pair with the highest work of separation less the cost of its two cuts, which is the potential's less what the bare slabs gain in DFT. Band edges are those of the unstrained bulk crystals in HSE06, plus any spin–orbit shift from r²SCAN in VASP, lined up by the atoms' potentials in each slab's middle, and followed to the interface along any field there.", "check_against_measurements": {"summary": "The valence offsets were compared with published measurements on 103 pairs, whatever face was measured, and the conduction offsets on 40, many of them derived from measured gaps. They were 0.91 and 0.93 eV off (root mean square). Half of the valence offsets were within 0.38 eV, but 19 missed by over 1 eV, and the worst by 3.9 eV. Sorted afterwards, those with a face that is said to be made neutral by a partly filled plane, or with a warning of a field, did no better than predicting no change, and those with a gap of over 6 eV were about 1.2 eV off. The work and the dipole are unchecked. About a fifth of the library was added after this comparison: most of its magnets, ordered alloys and semimetals, every crystal of over 24 atoms, and those with Pr, Nd or a noble gas.", "properties": {"valence offset": {"bar": "missed, with a mean error in a change of 0.92 eV, against a bar of 0.35 and 1.76 for predicting no change", "least_change_taken_as_resolved": "0.95 eV"}, "conduction offset": {"bar": "missed, with a mean error in a change of 0.70 eV, against a bar of 0.35 and 1.42 for predicting no change", "least_change_taken_as_resolved": "0.95 eV"}}}, "known_limit": "Our DFT code often warns that a k-mesh, which is shifted off Γ, lacks the crystal's symmetry. For 107 bulk crystals with that warning, the HSE06 gaps were within 0.1 eV of VASP's. Its effect on the slabs is untested.", "warnings": ["Nothing tests how far the two crystals would react in time, or whether this interface could be grown. Other faces, endings or oxygen contents can give very different values."], "caution": "Some of these results are doubtful; see the notes after them.", "substrate": {"formula": "BaSe3", "space_group": "P-42_1m", "lattice_lengths_A": [7.308, 7.308, 4.229], "face": "(001)", "cells_in_the_ending": 1, "outer_planes_before_relaxing": "Se₂, Se at 1.3 Å, Ba₂ at 2.1 Å, Se at 2.8 Å (the cut goes through a plane of Se₄, and leaves it partly filled, with Se₂)", "on_the_relaxed_bare_face": "each element's outermost atom lies at a depth of 0.0 Å for Se and 1.9 Å for Ba", "hse06_gap_eV": 1.86, "r2scan_rvv10_gap_without_spin_orbit_coupling_eV": 1.33, "spin_orbit_coupling_included": true, "bare_ionisation_energy_eV": 6.42, "bare_electron_affinity_eV": 4.56}, "film": {"formula": "CuCl", "space_group": "F-43m", "lattice_lengths_A": [5.329, 5.329, 5.329], "face": "(100)", "cells_in_the_ending": 2, "outer_planes_before_relaxing": "Cl, Cu₂ at 1.3 Å, Cl₂ at 2.7 Å", "on_the_relaxed_bare_face": "each element's outermost atom lies at a depth of 0.0 Å for Cl and 1.6 Å for Cu", "note": "The lattice lengths are the unstrained crystal's, and the bare levels the strained film's.", "hse06_gap_eV": 2.36, "r2scan_rvv10_gap_without_spin_orbit_coupling_eV": 0.94, "spin_orbit_coupling_included": true, "bare_ionisation_energy_eV": 6.71, "bare_electron_affinity_eV": 4.35}, "fit": "4 cells of CuCl(100) on 1 of BaSe₃(001), with [01-1] along [100], in 53.4 Å² and 120 atoms; the film is strained by −3.0% and −3.0% in the plane and +5.2% along its normal", "values": {"valence_offset_eV": 0.35, "conduction_offset_eV": 0.86, "work_of_separation_J_per_m2": 1.07, "shortest_distance_across_A": 2.31, "interface_dipole_eV": 0.64, "alignment": "staggered (type II), with the lower conduction edge in BaSe₃ and the higher valence edge in CuCl"}, "standard_errors": {}, "definitions": {"valence_offset_eV": "The film's valence edge less the substrate's.", "conduction_offset_eV": "The film's conduction edge less the substrate's.", "work_of_separation_J_per_m2": "The energy to part the interface into two relaxed slabs, with the film still strained.", "shortest_distance_across_A": "The shortest distance between an atom of the substrate and one of the film.", "interface_dipole_eV": "How far joining raises the film's levels against the substrate's, from where a common vacuum level puts them."}, "search": ["the learned potential PET-MAD, with D3's dispersion, relaxed 32 placings of 2 pairs of endings, and has a work of separation of 1.06 J/m² for this one", "BaSe₃ ends, before relaxing and in one cell of its face, in Se₂, Se at 1.3 Å, Ba₂ at 2.1 Å, Se at 2.8 Å (the cut goes through a plane of Se₄, and leaves it partly filled, with Se₂)", "CuCl(100) is made neutral by a partly filled outer plane, and ends, before relaxing and in 2 cells of its face, in Cl, Cu₂ at 1.3 Å, Cl₂ at 2.7 Å"], "other_endings": ["in the same DFT with CuCl ending in Cu, Cl₂ at 1.3 Å, Cu₂ at 2.7 Å, which ranks 0.50 J/m² behind: valence offset +0.56 eV, conduction offset +1.06 eV, dipole +0.06 eV and work of separation 0.37 J/m², with a bare ionisation energy of 5.93 eV for CuCl and Cu–Se nearest across (its joined cell's furthest atom, of Cu, moved 1.00 Å; less sure, for charge in r²SCAN's own bands and a rearranged bare slab)"], "bonding": "shortest distance across 2.31 Å (Cu–Se, the film's atom first); contacts within 1.17 times their covalent radii and 0.7 Å of both atoms' shortest: Cu–Se 7.5 per nm² at 2.31–2.39 Å, Cl–Ba 7.5 per nm² at 3.31–3.41 Å", "structure": {"cell_A": [[7.308, 0.0, 0.0], [0.0, 7.308, 0.0], [0.0, 0.0, 64.0]], "symbols": "Se Se Se Ba Ba Se Se Se Se Se Se Ba Ba Se Se Se Se Se Se Ba Ba Se Se Se Se Se Se Ba Ba Se Se Se Se Se Se Ba Ba Se Se Se Se Se Se Ba Ba Se Se Se Cl Cu Cu Cl Cl Cu Cu Cl Cl Cu Cu Cl Cl Cu Cu Cl Cl Cu Cu Cl Cl Cu Cu Cl Cl Cu Cu Cl Cl Cu Cu Cl Cl Cu Cu Cl Cl Cu Cu Cl Cl Cu Cu Cl Cl Cu Cu Cl Cl Cu Cu Cl Cl Cu Cu Cl Cl Cu Cu Cl Cl Cu Cu Cl Cl Cu Cu Cl Cl Cu Cu Cl", "substrate_atoms": 48, "positions_from_the_learned_potential_A": [[1.35, 5.03, 6.67], [5.94, 2.3, 6.66], [7.3, 3.66, 8.05], [7.31, 0.02, 8.58], [3.65, 3.67, 8.58], [3.66, 0.01, 9.43], [2.22, 1.44, 10.67], [5.09, 5.88, 10.66], [1.41, 5.07, 10.83], [5.89, 2.24, 10.84], [0.0, 3.65, 12.14], [0.0, 0.0, 12.86], [3.65, 3.65, 12.86], [3.65, 0.0, 13.59], [2.26, 1.4, 14.92], [5.05, 5.91, 14.92], [1.4, 5.05, 15.03], [5.91, 2.26, 15.03], [0.0, 3.65, 16.37], [0.0, 0.0, 17.09], [3.65, 3.65, 17.09], [3.65, 0.0, 17.81], [2.26, 1.4, 19.15], [5.05, 5.91, 19.15], [1.4, 5.05, 19.26], [5.91, 2.26, 19.26], [0.0, 3.65, 20.59], [0.0, 0.0, 21.32], [3.65, 3.65, 21.32], [3.65, 0.0, 22.04], [2.26, 1.4, 23.37], [5.05, 5.91, 23.37], [1.4, 5.05, 23.49], [5.91, 2.26, 23.49], [0.0, 3.65, 24.82], [0.0, 0.0, 25.55], [3.65, 3.65, 25.55], [3.67, 7.3, 26.31], [2.23, 1.4, 27.62], [5.08, 5.89, 27.63], [1.42, 5.08, 27.71], [5.89, 2.22, 27.71], [7.31, 3.66, 28.98], [0.02, 0.02, 29.8], [3.63, 3.63, 29.76], [3.67, 7.28, 30.4], [2.25, 1.5, 31.76], [5.08, 5.73, 31.7], [3.66, 3.49, 57.34], [3.71, 4.74, 55.55], [3.74, 2.25, 55.56], [1.89, 1.66, 54.35], [5.54, 1.67, 54.32], [1.92, 3.48, 52.94], [5.56, 3.51, 52.93], [3.73, 3.48, 51.53], [3.74, 7.14, 51.53], [0.09, 1.66, 50.14], [3.75, 1.66, 50.14], [1.92, 1.66, 48.74], [5.57, 1.66, 48.74], [5.57, 7.14, 47.34], [5.57, 3.48, 47.34], [3.75, 3.48, 45.94], [3.75, 7.14, 45.94], [3.75, 5.31, 44.54], [3.75, 1.66, 44.54], [1.92, 1.66, 43.13], [5.57, 1.66, 43.13], [5.57, 7.14, 41.73], [5.57, 3.48, 41.73], [3.75, 3.48, 40.33], [3.75, 7.14, 40.33], [3.75, 5.31, 38.93], [3.75, 1.66, 38.93], [1.92, 1.63, 37.55], [5.57, 1.63, 37.54], [1.63, 3.45, 36.19], [2.19, 7.1, 36.16], [3.78, 3.59, 34.98], [3.7, 7.22, 34.56], [3.46, 5.02, 33.22], [3.93, 2.32, 33.14], [5.9, 2.2, 31.89], [0.01, 7.15, 57.34], [0.06, 1.08, 55.55], [0.09, 5.9, 55.56], [5.55, 5.32, 54.35], [1.89, 5.32, 54.32], [5.57, 7.13, 52.94], [1.91, 7.17, 52.93], [0.08, 7.14, 51.53], [0.09, 3.48, 51.53], [3.75, 5.31, 50.14], [0.09, 5.31, 50.14], [5.57, 5.31, 48.74], [1.92, 5.31, 48.74], [1.92, 3.48, 47.34], [1.92, 7.14, 47.34], [0.09, 7.14, 45.94], [0.09, 3.48, 45.94], [0.09, 1.66, 44.54], [0.09, 5.31, 44.54], [5.57, 5.31, 43.13], [1.92, 5.31, 43.13], [1.92, 3.48, 41.73], [1.92, 7.14, 41.73], [0.09, 7.14, 40.33], [0.09, 3.48, 40.33], [0.09, 1.66, 38.93], [0.09, 5.31, 38.93], [5.58, 5.29, 37.54], [1.92, 5.3, 37.55], [5.22, 7.08, 36.16], [5.97, 3.44, 36.19], [0.05, 7.15, 34.92], [0.15, 3.43, 34.56], [0.34, 1.38, 33.2], [7.01, 6.14, 32.95], [1.46, 5.07, 31.97]], "relaxed_positions_A": [[1.35, 5.03, 6.67], [5.94, 2.3, 6.66], [7.3, 3.66, 8.05], [7.31, 0.02, 8.58], [3.65, 3.67, 8.58], [3.66, 0.01, 9.43], [2.22, 1.44, 10.67], [5.09, 5.88, 10.66], [1.41, 5.07, 10.83], [5.89, 2.24, 10.84], [0.0, 3.65, 12.14], [0.0, 0.0, 12.86], [3.65, 3.65, 12.86], [3.65, 0.0, 13.59], [2.26, 1.4, 14.92], [5.05, 5.91, 14.92], [1.4, 5.05, 15.03], [5.91, 2.26, 15.03], [0.0, 3.65, 16.37], [0.0, 0.0, 17.09], [3.65, 3.65, 17.09], [3.65, 0.0, 17.81], [2.26, 1.4, 19.15], [5.05, 5.91, 19.15], [1.4, 5.05, 19.26], [5.91, 2.26, 19.26], [0.0, 3.65, 20.59], [0.0, 0.0, 21.32], [3.65, 3.65, 21.32], [3.65, 0.0, 22.04], [2.26, 1.4, 23.37], [5.05, 5.91, 23.37], [1.4, 5.05, 23.49], [5.91, 2.26, 23.49], [0.0, 3.65, 24.82], [0.0, 0.0, 25.55], [3.65, 3.65, 25.55], [3.66, 7.3, 26.27], [2.25, 1.39, 27.6], [5.06, 5.91, 27.6], [1.4, 5.06, 27.72], [5.91, 2.24, 27.73], [7.31, 3.66, 29.02], [0.02, 0.02, 29.83], [3.63, 3.63, 29.79], [3.66, 7.29, 30.4], [2.25, 1.49, 31.78], [5.08, 5.75, 31.7], [3.66, 3.49, 57.34], [3.71, 4.74, 55.55], [3.74, 2.25, 55.56], [1.89, 1.66, 54.35], [5.54, 1.67, 54.32], [1.92, 3.47, 52.94], [5.56, 3.51, 52.93], [3.73, 3.48, 51.53], [3.74, 7.13, 51.53], [0.09, 1.65, 50.14], [3.74, 1.65, 50.14], [1.92, 1.65, 48.74], [5.57, 1.65, 48.74], [5.57, 7.13, 47.34], [5.57, 3.48, 47.34], [3.74, 3.48, 45.94], [3.74, 7.13, 45.94], [3.74, 5.31, 44.54], [3.74, 1.65, 44.54], [1.92, 1.65, 43.13], [5.57, 1.65, 43.13], [5.57, 7.13, 41.73], [5.57, 3.48, 41.73], [3.74, 3.48, 40.33], [3.74, 7.13, 40.33], [3.74, 5.31, 38.93], [3.74, 1.65, 38.93], [1.92, 1.65, 37.54], [5.57, 1.63, 37.53], [1.61, 3.48, 36.19], [2.2, 7.13, 36.16], [3.78, 3.58, 34.95], [3.7, 7.21, 34.54], [3.47, 5.06, 33.23], [3.93, 2.29, 33.13], [5.92, 2.19, 31.88], [0.0, 7.15, 57.34], [0.05, 1.08, 55.55], [0.09, 5.9, 55.56], [5.54, 5.31, 54.35], [1.88, 5.32, 54.32], [5.57, 7.13, 52.94], [1.91, 7.16, 52.93], [0.08, 7.13, 51.53], [0.08, 3.48, 51.53], [3.74, 5.31, 50.14], [0.09, 5.31, 50.14], [5.57, 5.31, 48.74], [1.92, 5.31, 48.74], [1.92, 3.48, 47.34], [1.92, 7.13, 47.34], [0.09, 7.13, 45.94], [0.09, 3.48, 45.94], [0.09, 1.65, 44.54], [0.09, 5.31, 44.54], [5.57, 5.31, 43.13], [1.92, 5.31, 43.13], [1.92, 3.48, 41.73], [1.92, 7.13, 41.73], [0.09, 7.13, 40.33], [0.09, 3.48, 40.33], [0.09, 1.65, 38.93], [0.09, 5.31, 38.93], [5.58, 5.28, 37.53], [1.92, 5.31, 37.54], [5.19, 7.09, 36.18], [5.99, 3.45, 36.18], [0.05, 7.15, 34.93], [0.15, 3.43, 34.53], [0.35, 1.39, 33.23], [7.0, 6.07, 33.0], [1.45, 5.07, 31.95]], "largest_force_eV_per_A": 0.034}, "notes_on_the_results": {"warnings": ["BaSe₃'s bare levels, and so the dipole, are those of its partly filled plane, and may be far from a real surface's. So may the line-up, where the crystals hardly bond.", "CuCl's bare levels, and so the dipole, are those of its partly filled plane, and may be far from a real surface's. So may the line-up, where the crystals hardly bond.", "Alone, the slab of CuCl has rearranged, moving an atom of Cu by 1.4 Å. Its bare levels are that slab's, and the work is measured against it."]}, "run_times": ["structure search with the learned potential PET-MAD and D3 (120 atoms): 259 s on 16 vCPUs (AMD EPYC).", "r²SCAN+rVV10 potentials and edges of a bulk crystal in our DFT code, 2 runs (2 to 8 atoms): 4 to 6 s each on 16 vCPUs (AMD EPYC).", "HSE06 band edges of a bulk crystal in our DFT code, 2 runs (2 to 8 atoms): 5 to 23 s each on 16 vCPUs (AMD EPYC).", "r²SCAN+rVV10 relaxation of a slab in our DFT code, 5 runs (48 to 120 atoms): 38 to 403 s each on 16 vCPUs (AMD EPYC, Intel Xeon).", "r²SCAN+rVV10 single point of a slab in our DFT code, 5 runs (48 to 120 atoms): 65 to 425 s each on 16 vCPUs (Intel Xeon)."]}